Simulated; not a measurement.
{"formula": "Li5Pt2Si", "space_group": "P-4m2", "property": "orbital make-up of the electronic states", "method": {"name": "r²SCAN, with Löwdin's projections of the states", "program": "our DFT code", "known_error": "In our tests on 61 crystals, our DFT code and VASP agreed within 0.05 eV on a centre and 1 point on a share nine times in ten, but another choice of orbitals often changes a share by 10 to 60% of itself, and typically moves a centre by 0.1 eV, or by 0.3 for an early metal's d and 0.7 for a metal's p."}, "notes": ["Our DFT code projects the states on free atoms' orbitals, made orthogonal by Löwdin's method, and our own script averages over energy, so counts and shares are approximate.", "A shell's centre is the mean energy of the middle 80% of its filled states, over all its element's atoms, and its marks are the means around their 10% and 90% points. Its count includes its share of the bonds, so a formally empty shell has one too.", "Energies are from the Fermi level, and states are counted down to −12 eV, or −17 for Si 3p. A shell may have gaps between its marks, so its centre is a mean and needn't be a level. Weight in a distant band can pull a mark far out, and the centre too.", "Densities of states are of both spins, and are converged to about 5%, except beside narrow peaks and in dips. Those at the Fermi level are averaged over about 0.1 eV, so beside a steep edge they take in its tail.", "These states are calculated without spin–orbit coupling, which would split Pt 5d."], "caution": "Some of these results are doubtful; see the notes after them.", "values": {"filled_shells": {"Pt 5d": {"electrons_per_atom": 9.3, "centre_eV": -3.35, "lower_mark_eV": -4.7, "upper_mark_eV": -2.4}, "Si 3p": {"electrons_per_atom": 3.2, "centre_eV": -3.82, "lower_mark_eV": -5.8, "upper_mark_eV": -0.5}}, "states_at_the_fermi_level_per_eV_per_atom": 0.27, "mean_states_per_eV_per_atom_in_ranges_from_the_fermi_level": {"−1.5 to 0 eV": 0.25, "−0.3 to 0 eV": 0.24, "0 to 0.3 eV": 0.29, "0 to 1.5 eV": 0.26}, "shares_at_the_fermi_level_percent": {"Si 3p": 32, "Pt 5d": 20, "the rest": 48}, "states_at_the_fermi_level_per_eV_per_atom_of_its_element": {"Pt 5d": 0.21, "Si 3p": 0.67}}, "structure": {"cell": {"a": 4.305, "c": 5.746}, "sites": [["Li", "1a", 0, 0, 0], ["Li", "1b", 0.5, 0.5, 0], ["Li", "1c", 0.5, 0.5, 0.5], ["Li", "2g", 0, 0.5, 0.2331], ["Pt", "2g", 0, 0.5, 0.71], ["Si", "1d", 0, 0, 0.5]], "relaxed_in": "r²SCAN", "starting_structure": "a guess, made by putting other elements into another crystal's structure, and relaxing or resizing it with learned potentials"}, "ground_state": {"method": "r²SCAN", "program": "our DFT code", "energy_above_hull_meV_per_atom": 5, "magnetic_order": "none"}, "notes_on_the_results": {"notes": ["Within 1.5 eV of the Fermi level the density of states, per eV and atom and averaged over about 0.1 eV, is highest (0.31) at −0.55 eV. Within 1.5 eV of the Fermi level it is lowest (0.18) at −1.35 eV.", "The rest of the states lies in shells that aren't named, such as most elements' outer s, or in no orbital, as between the atoms. At the Fermi level it is so large that the named shells are a poor description. Most metals' empty p shells aren't projected on, so their neighbours' counts and shares take in part of that weight."]}, "run_times": {"this_property": ["Our DFT code, r²SCAN single point with density of states (8 atoms, 384 k-points, 2,700-point k-mesh for the density of states): 23 s on 4 vCPUs (AMD EPYC)."]}}